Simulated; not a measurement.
{"material": "I4/mcm CuAl₂(101) on Pnma Ca₂Ge(100)", "family": "metals on semiconductors and insulators", "design": {"substrate": "Ca2Ge", "film": "CuAl2", "fit": 1}, "method": "One abrupt interface between two stoichiometric slabs in vacuum, at 0 K, with the film strained to the substrate. Indices are on the axes of each space group's standard setting. Each crystal was relaxed beforehand in r²SCAN+rVV10 in VASP. The learned potential PET-MAD ranked its faces and endings, and with D3 chose the arrangement, and but for magnetic metals and some other magnets set the film's thinning and inner displacements and each slab's far face, which DFT holds as they are. r²SCAN+rVV10 in our DFT code (PAW, 480 eV, dipole correction) relaxed up to 6 Å on each side of the interface, and the same atoms of each slab alone, for up to three pairs of endings. The values are those of the pair with the highest work of separation less the cost of its two cuts, which is the potential's less what the bare slabs gain in DFT. Band edges are those of the unstrained bulk crystals in HSE06, plus any spin–orbit shift from r²SCAN in VASP, lined up by the atoms' potentials in each slab's middle, and followed to the interface along any field there.", "check_against_measurements": {"summary": "The barriers were compared with published measurements on 249 pairs, whatever face was measured and with a pair's two barriers related by its measured gap, and were 0.45 eV off for electrons and 0.53 for holes (root mean square), with the largest misses on wide gaps. Their differences between two substrates under one metal beat predicting none, though for electrons only narrowly without the gaps of over 5 eV, but those between two metals on one substrate didn't: they were 0.44 eV off against 0.38, though 70% of those measured at 0.2 eV or more had the right sign. The works were compared with those of 62 pairs, mostly from liquid drops on ceramics or glass and then raised by 28% (the median by which the solid metals' calculated surface energies exceed their liquids' measured surface tensions), and were 0.76 J/m² too high on average, most of all on nitrides, SiC and diamond, and their differences were worse than predicting none (1.04 against 0.54 J/m²). The dipole is unchecked. Where two metals' barriers were calculated to differ by 0.65 eV or more, the measured difference was typically a third of that, so a ranking of metals is the calculation's, and may not hold in real contacts. The 25 electron barriers that were calculated at 0.6 eV or less, with 1.5 eV or more for holes, were 0.5 eV too low on average. About a fifth of the library was added after this comparison: most of its magnets, ordered alloys and semimetals, every crystal of over 24 atoms, and those with Pr, Nd or a noble gas. Eleven electron barriers with those metals, seven of them Cr's, were then 0.77 eV off, or 0.43 without Cr on BN, which was 2.2 eV too low. Three more were stopped unfinished.", "properties": {"electron barrier": {"bar": "missed, with an error in a change of substrate of 0.63 eV, against a bar of 0.40 and 1.31 for predicting no change", "least_change_taken_as_resolved": "0.65 eV"}, "hole barrier": {"bar": "missed, with an error in a change of substrate of 0.80 eV, against a bar of 0.40 and 1.71 for predicting no change", "least_change_taken_as_resolved": "0.8 eV"}}, "failed": {"a barrier's change between two metals on one substrate": "an error of 0.44 eV, against a bar of 0.40 and 0.38 for predicting no change", "work of separation": "an error in a change of 1.04 J/m², against a bar of 0.45 and 0.54 for predicting no change"}}, "known_limit": "Against measurements of liquid metals on crystals with a gap, this method's works of separation did worse than predicting no change. They are those of ideal, clean faces, and can be many times the measured ones, above all on diamond, SiC and nitrides.", "warnings": ["Nothing tests how far the two crystals would react in time, or whether this interface could be grown. Other faces, endings or oxygen contents can give very different values."], "caution": "Some of these results are doubtful; see the notes after them.", "substrate": {"formula": "Ca2Ge", "space_group": "Pnma", "lattice_lengths_A": [7.615, 4.823, 8.999], "face": "(100)", "cells_in_the_ending": 1, "outer_planes_before_relaxing": "Ca, Ca at 1.0 Å, Ge₂ at 1.8 Å, Ca at 2.5 Å (the cut goes through a plane of Ca₂, and leaves it partly filled, with Ca)", "on_the_relaxed_bare_face": "each element's outermost atom lies at a depth of 0.0 Å for Ca and 1.1 Å for Ge", "hse06_gap_eV": 0.69, "r2scan_rvv10_gap_without_spin_orbit_coupling_eV": 0.56, "spin_orbit_coupling_included": true, "bare_ionisation_energy_eV": 2.42, "bare_electron_affinity_eV": 1.72}, "film": {"formula": "CuAl2", "space_group": "I4/mcm", "lattice_lengths_A": [5.99, 5.99, 4.791], "face": "(101)", "cells_in_the_ending": 1, "outer_planes_before_relaxing": "Al, Cu at 0.3 Å, Al at 0.7 Å, Al at 1.9 Å", "on_the_relaxed_bare_face": "each element's outermost atom lies at a depth of 0.0 Å for Al and 0.2 Å for Cu", "note": "The lattice lengths are the unstrained crystal's, and the bare levels the strained film's.", "bare_work_function_eV": 4.68}, "fit": "4 cells of CuAl₂(101) on 2 of Ca₂Ge(100), with [1-1-1] along [010], in 86.8 Å² and 156 atoms; the film is strained by −0.9% and −4.7% in the plane and +3.4% along its normal", "values": {"electron_barrier_eV": 0.19, "hole_barrier_eV": 0.5, "work_of_separation_J_per_m2": 1.36, "shortest_distance_across_A": 2.46, "interface_dipole_eV": 2.77}, "standard_errors": {}, "definitions": {"electron_barrier_eV": "The substrate's conduction edge less the Fermi level.", "hole_barrier_eV": "The Fermi level less the substrate's valence edge.", "work_of_separation_J_per_m2": "The energy to part the interface into two relaxed slabs, with the film still strained.", "shortest_distance_across_A": "The shortest distance between an atom of the substrate and one of the film.", "interface_dipole_eV": "How far joining raises the film's levels against the substrate's, from where a common vacuum level puts them."}, "search": ["the learned potential PET-MAD, with D3's dispersion, relaxed 32 placings, and has a work of separation of 1.59 J/m² for this one", "Ca₂Ge ends, before relaxing and in one cell of its face, in Ca, Ca at 1.0 Å, Ge₂ at 1.8 Å, Ca at 2.5 Å (the cut goes through a plane of Ca₂, and leaves it partly filled, with Ca)", "CuAl₂ ends, before relaxing and in one cell of its face, in Al, Cu at 0.3 Å, Al at 0.7 Å, Al at 1.9 Å"], "other_endings": [], "bonding": "shortest distance across 2.46 Å (Cu–Ge, the film's atom first); contacts within 1.17 times their covalent radii and 0.7 Å of both atoms' shortest: Cu–Ge 2.3 per nm² at 2.46–2.71 Å, Al–Ge 2.3 per nm² at 2.62–2.72 Å, Cu–Ca 10.4 per nm² at 2.75–3.37 Å, Al–Ca 17.3 per nm² at 2.97–3.38 Å", "structure": {"cell_A": [[4.823, 0.0, 0.0], [0.0, 17.997, 0.0], [0.0, 0.0, 50.4]], "symbols": "Ca Ca Ge Ge Ca Ca Ca Ca Ge Ge Ca Ca Ca Ca Ge Ge Ca Ca Ca Ca Ge Ge Ca Ca Ca Ca Ge Ge Ca Ca Ca Ca Ge Ge Ca Ca Ca Ca Ge Ge Ca Ca Ca Ca Ge Ge Ca Ca Ca Ca Ge Ge Ca Ca Ca Ca Ge Ge Ca Ca Ca Ca Ge Ge Ca Ca Ca Ca Ge Ge Ca Ca Al Cu Al Al Cu Al Al Cu Al Al Cu Al Al Cu Al Al Cu Al Al Cu Al Al Cu Al Al Cu Al Al Cu Al Al Cu Al Al Cu Al Al Cu Al Al Cu Al Al Cu Al Al Cu Al Al Cu Al Al Cu Al Al Cu Al Al Cu Al Al Cu Al Al Cu Al Al Cu Al Al Cu Al Al Cu Al Al Cu Al Al Cu Al Al Cu Al", "substrate_atoms": 72, "positions_from_the_learned_potential_A": [[1.2, 7.31, 7.62], [1.2, 3.65, 8.1], [3.61, 5.56, 8.72], [1.21, 0.96, 9.19], [3.62, 8.48, 9.82], [3.62, 2.9, 10.7], [1.21, 6.12, 11.07], [1.21, 0.69, 12.16], [3.62, 8.07, 12.81], [1.21, 3.57, 12.87], [3.62, 5.19, 13.57], [3.62, 1.6, 14.6], [1.21, 7.39, 14.88], [1.21, 3.81, 15.92], [3.62, 5.43, 16.62], [1.21, 0.93, 16.67], [3.62, 8.31, 17.38], [3.62, 2.89, 18.41], [1.21, 6.1, 18.69], [1.21, 0.69, 19.73], [3.62, 8.07, 20.43], [1.21, 3.57, 20.48], [3.62, 5.19, 21.18], [3.62, 1.6, 22.22], [1.21, 7.39, 22.5], [1.21, 3.81, 23.53], [3.62, 5.43, 24.24], [1.26, 0.93, 24.38], [3.58, 8.31, 24.9], [3.75, 2.83, 25.98], [1.27, 6.08, 26.28], [1.5, 0.54, 27.49], [3.47, 7.99, 27.85], [1.38, 3.49, 28.0], [3.74, 5.24, 28.77], [4.05, 1.82, 29.59], [1.2, 16.31, 7.62], [1.2, 12.65, 8.1], [3.61, 14.56, 8.72], [1.21, 9.96, 9.19], [3.62, 17.48, 9.82], [3.62, 11.9, 10.7], [1.21, 15.12, 11.07], [1.21, 9.69, 12.16], [3.62, 17.07, 12.81], [1.21, 12.57, 12.87], [3.62, 14.18, 13.57], [3.62, 10.6, 14.6], [1.21, 16.39, 14.88], [1.21, 12.81, 15.92], [3.62, 14.43, 16.62], [1.21, 9.93, 16.67], [3.62, 17.31, 17.38], [3.62, 11.89, 18.41], [1.21, 15.1, 18.69], [1.21, 9.69, 19.73], [3.62, 17.07, 20.43], [1.21, 12.57, 20.48], [3.62, 14.18, 21.18], [3.62, 10.6, 22.22], [1.21, 16.39, 22.5], [1.21, 12.81, 23.53], [3.62, 14.43, 24.24], [1.17, 9.96, 24.31], [3.66, 17.31, 24.97], [3.53, 11.86, 25.91], [1.03, 15.06, 26.27], [1.04, 9.54, 27.31], [3.93, 17.02, 27.98], [0.88, 12.51, 28.17], [3.19, 14.35, 28.79], [3.37, 10.71, 29.23], [3.17, 15.69, 42.78], [3.26, 13.3, 42.6], [0.85, 13.89, 42.38], [0.83, 16.23, 40.96], [2.03, 12.43, 40.6], [3.3, 14.48, 40.27], [0.79, 13.97, 39.01], [2.08, 16.04, 38.67], [3.28, 12.21, 38.41], [3.28, 14.53, 37.05], [0.86, 15.2, 36.76], [0.95, 12.77, 36.44], [3.25, 12.18, 35.17], [4.53, 14.31, 34.83], [2.12, 14.93, 34.55], [0.97, 12.7, 33.38], [3.35, 13.36, 32.96], [4.27, 15.57, 32.5], [1.82, 14.83, 31.6], [2.21, 12.45, 31.02], [4.7, 12.81, 30.9], [4.38, 2.19, 42.78], [4.47, 17.8, 42.6], [2.06, 0.39, 42.38], [2.03, 2.73, 40.96], [3.24, 16.93, 40.6], [4.51, 0.99, 40.27], [2.0, 0.48, 39.01], [3.28, 2.54, 38.67], [4.49, 16.71, 38.41], [4.49, 1.03, 37.05], [2.07, 1.7, 36.76], [2.16, 17.27, 36.44], [4.45, 16.73, 35.05], [0.85, 0.8, 34.76], [3.25, 1.2, 34.52], [1.89, 17.17, 33.17], [4.24, 0.02, 32.33], [0.28, 2.25, 32.73], [1.74, 0.84, 31.16], [2.93, 16.82, 30.49], [0.51, 16.7, 30.13], [0.76, 6.69, 42.78], [0.85, 4.3, 42.6], [3.26, 4.89, 42.38], [3.24, 7.23, 40.96], [4.44, 3.43, 40.6], [0.89, 5.49, 40.27], [3.2, 4.97, 39.01], [4.49, 7.04, 38.67], [0.87, 3.21, 38.41], [0.87, 5.53, 37.05], [3.28, 6.2, 36.76], [3.37, 3.77, 36.44], [0.85, 3.25, 35.22], [2.11, 5.36, 34.89], [4.56, 6.11, 34.61], [3.12, 3.65, 33.56], [0.9, 4.58, 32.99], [2.81, 6.22, 32.54], [0.46, 6.31, 31.27], [4.0, 4.2, 31.38], [1.67, 3.63, 30.69], [1.97, 11.19, 42.78], [2.06, 8.8, 42.6], [4.47, 9.39, 42.38], [4.44, 11.73, 40.96], [0.82, 7.93, 40.6], [2.1, 9.99, 40.27], [4.41, 9.47, 39.01], [0.87, 11.54, 38.67], [2.07, 7.71, 38.41], [2.08, 10.03, 37.05], [4.48, 10.7, 36.76], [4.57, 8.27, 36.44], [2.04, 7.76, 35.18], [3.36, 9.74, 34.78], [0.94, 10.34, 34.5], [4.51, 8.37, 32.93], [2.1, 8.71, 32.83], [3.4, 10.88, 32.54], [0.96, 10.21, 31.23], [0.02, 8.24, 29.89], [2.4, 7.93, 30.35]], "relaxed_positions_A": [[1.2, 7.31, 7.62], [1.2, 3.65, 8.1], [3.61, 5.56, 8.72], [1.21, 0.96, 9.19], [3.62, 8.48, 9.82], [3.62, 2.9, 10.7], [1.21, 6.12, 11.07], [1.21, 0.69, 12.16], [3.62, 8.07, 12.81], [1.21, 3.57, 12.87], [3.62, 5.19, 13.57], [3.62, 1.6, 14.6], [1.21, 7.39, 14.88], [1.21, 3.81, 15.92], [3.62, 5.43, 16.62], [1.21, 0.93, 16.67], [3.62, 8.31, 17.38], [3.62, 2.89, 18.41], [1.21, 6.1, 18.69], [1.21, 0.69, 19.73], [3.62, 8.07, 20.43], [1.21, 3.57, 20.48], [3.62, 5.19, 21.18], [3.62, 1.6, 22.22], [1.21, 7.39, 22.5], [1.21, 3.81, 23.53], [3.62, 5.43, 24.24], [1.26, 0.93, 24.34], [3.61, 8.31, 24.92], [3.75, 2.85, 26.0], [1.29, 6.09, 26.33], [1.49, 0.55, 27.54], [3.52, 8.0, 27.82], [1.39, 3.5, 28.0], [3.78, 5.24, 28.82], [4.04, 1.83, 29.63], [1.2, 16.31, 7.62], [1.2, 12.65, 8.1], [3.61, 14.56, 8.72], [1.21, 9.96, 9.19], [3.62, 17.48, 9.82], [3.62, 11.9, 10.7], [1.21, 15.12, 11.07], [1.21, 9.69, 12.16], [3.62, 17.07, 12.81], [1.21, 12.57, 12.87], [3.62, 14.18, 13.57], [3.62, 10.6, 14.6], [1.21, 16.39, 14.88], [1.21, 12.81, 15.92], [3.62, 14.43, 16.62], [1.21, 9.93, 16.67], [3.62, 17.31, 17.38], [3.62, 11.89, 18.41], [1.21, 15.1, 18.69], [1.21, 9.69, 19.73], [3.62, 17.07, 20.43], [1.21, 12.57, 20.48], [3.62, 14.18, 21.18], [3.62, 10.6, 22.22], [1.21, 16.39, 22.5], [1.21, 12.81, 23.53], [3.62, 14.43, 24.24], [1.19, 9.95, 24.26], [3.66, 17.31, 25.02], [3.53, 11.87, 25.94], [1.05, 15.05, 26.31], [1.09, 9.56, 27.3], [3.92, 17.01, 28.0], [0.93, 12.49, 28.12], [3.22, 14.31, 28.82], [3.41, 10.69, 29.3], [3.11, 15.7, 42.82], [3.2, 13.31, 42.65], [0.79, 13.9, 42.43], [0.77, 16.24, 41.0], [1.97, 12.44, 40.64], [3.24, 14.49, 40.31], [0.73, 13.98, 39.06], [2.02, 16.05, 38.72], [3.22, 12.22, 38.46], [3.22, 14.53, 37.09], [0.8, 15.21, 36.81], [0.89, 12.78, 36.48], [3.19, 12.2, 35.23], [4.48, 14.31, 34.89], [2.06, 14.96, 34.56], [0.94, 12.72, 33.41], [3.32, 13.36, 33.03], [4.27, 15.56, 32.56], [1.82, 14.81, 31.62], [2.22, 12.44, 31.05], [4.7, 12.81, 30.95], [4.32, 2.2, 42.82], [4.41, 17.81, 42.65], [2.0, 0.4, 42.43], [1.97, 2.74, 41.0], [3.17, 16.94, 40.64], [4.45, 1.0, 40.31], [1.94, 0.48, 39.06], [3.22, 2.55, 38.72], [4.43, 16.72, 38.46], [4.43, 1.04, 37.09], [2.01, 1.71, 36.81], [2.1, 17.28, 36.48], [4.38, 16.75, 35.09], [0.81, 0.81, 34.81], [3.2, 1.25, 34.56], [1.87, 17.2, 33.22], [4.19, 0.01, 32.34], [0.23, 2.24, 32.75], [1.71, 0.82, 31.17], [2.9, 16.78, 30.5], [0.48, 16.69, 30.2], [0.7, 6.7, 42.82], [0.79, 4.31, 42.65], [3.2, 4.9, 42.43], [3.18, 7.24, 41.0], [4.38, 3.44, 40.64], [0.83, 5.49, 40.31], [3.14, 4.98, 39.06], [4.43, 7.05, 38.72], [0.81, 3.22, 38.46], [0.81, 5.54, 37.09], [3.21, 6.21, 36.81], [3.3, 3.78, 36.48], [0.8, 3.25, 35.25], [2.06, 5.38, 34.94], [4.52, 6.1, 34.65], [3.14, 3.71, 33.63], [0.87, 4.56, 33.04], [2.75, 6.23, 32.6], [0.4, 6.34, 31.36], [3.98, 4.2, 31.41], [1.64, 3.64, 30.71], [1.91, 11.2, 42.82], [2.0, 8.81, 42.65], [4.41, 9.4, 42.43], [4.38, 11.74, 41.0], [0.76, 7.94, 40.64], [2.04, 9.99, 40.31], [4.35, 9.48, 39.06], [0.81, 11.55, 38.72], [2.01, 7.72, 38.46], [2.02, 10.04, 37.09], [4.42, 10.71, 36.81], [4.51, 8.28, 36.48], [2.0, 7.77, 35.24], [3.34, 9.76, 34.83], [0.92, 10.36, 34.54], [4.52, 8.36, 33.02], [2.11, 8.72, 32.9], [3.4, 10.89, 32.59], [0.97, 10.2, 31.29], [0.06, 8.22, 29.87], [2.43, 7.89, 30.43]], "largest_force_eV_per_A": 0.022}, "notes_on_the_results": {"warnings": ["Ca₂Ge's bare levels, and so the dipole, are those of its partly filled plane, and may be far from a real surface's. So may the line-up, where the crystals hardly bond.", "The joined cell has rearranged, moving an atom of Al in CuAl₂ by 1.7 Å, and another search could end elsewhere."]}, "run_times": ["structure search with the learned potential PET-MAD and D3 (156 atoms): 236 s on 16 vCPUs (Intel Xeon).", "r²SCAN+rVV10 potentials and edges of a bulk crystal in our DFT code (12 atoms): 6 s on 16 vCPUs (AMD EPYC).", "HSE06 band edges of a bulk crystal in our DFT code (12 atoms): 10 s on 16 vCPUs (AMD EPYC).", "r²SCAN+rVV10 relaxation of a slab in our DFT code, 3 runs (72 to 156 atoms): 139 to 1,203 s each on 16 vCPUs (Intel Xeon).", "r²SCAN+rVV10 single point of a slab in our DFT code (156 atoms): 281 s on 60 vCPUs (Intel Xeon).", "r²SCAN+rVV10 single point of a slab in our DFT code, 2 runs (72 to 84 atoms): 106 to 246 s each on 16 vCPUs (Intel Xeon)."]}